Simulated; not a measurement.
{"series": "Ordered monolayers: O–H* + R–Si(OH)₃ → O–Si(OH)₂R* + H₂O; α-quartz SiO₂(0001) with 9.7 geminal silanols per nm²; 3.25 molecules per nm²", "what_changes": "the tail", "about": "These values are gathered from the members' own records, and the series may have further members that aren't given here. A pair of members is compared in the methods that have both. The methods disagree on it if two put it in opposite orders, each by more than any stated margin, and it's otherwise too close to tell if one is within that margin. Signs are counted likewise. A percentage is null where the mean size is within the margin. Agreement between methods doesn't show that they're right.", "quantities": [{"quantity": "the energy of the equation, per molecule, in eV", "members": [{"member": "R = ethyl", "rev-vdW-DF2": -0.58, "r²SCAN+rVV10": -0.66, "optB88-vdW": -0.74, "BEEF-vdW": -0.34}, {"member": "R = butyl", "note": "One of the face's O has moved by 0.9 Å under the layer, and the values include that change of the face.", "rev-vdW-DF2": -0.68, "r²SCAN+rVV10": -0.73, "optB88-vdW": -0.9, "BEEF-vdW": -0.44}, {"member": "R = 1H,1H,2H,2H-perfluorohexyl", "rev-vdW-DF2": -0.75, "r²SCAN+rVV10": -0.91, "optB88-vdW": -1.08, "BEEF-vdW": -0.61}, {"member": "R = pentafluorophenyl", "note": "One of the face's O has moved by 1.0 Å under the layer, and the values include that change of the face.", "rev-vdW-DF2": -0.57, "r²SCAN+rVV10": -0.73, "optB88-vdW": -0.87, "BEEF-vdW": -0.34}, {"member": "R = phenyl", "rev-vdW-DF2": -0.64, "r²SCAN+rVV10": -0.72, "optB88-vdW": -0.88, "BEEF-vdW": -0.36}, {"member": "R = benzyl", "rev-vdW-DF2": -0.71, "r²SCAN+rVV10": -0.79, "optB88-vdW": -0.96, "BEEF-vdW": -0.44}, {"member": "R = octyl", "rev-vdW-DF2": -0.99, "r²SCAN+rVV10": -1.02, "optB88-vdW": -1.29, "BEEF-vdW": -0.73}, {"member": "R = 1H,1H,2H,2H-perfluorodecyl", "rev-vdW-DF2": -0.78, "r²SCAN+rVV10": -1.03, "optB88-vdW": -1.4, "BEEF-vdW": -0.76}, {"member": "R = 11-aminoundecyl", "rev-vdW-DF2": -1.38, "r²SCAN+rVV10": -1.42, "optB88-vdW": -1.88, "BEEF-vdW": -1.04}, {"member": "R = 11-hydroxyundecyl", "note": "One of the face's O has moved by 0.8 Å under the layer, and the values include that change of the face.", "rev-vdW-DF2": -1.26, "r²SCAN+rVV10": -1.31, "optB88-vdW": -1.75, "BEEF-vdW": -0.94}, {"member": "R = undec-10-enyl", "note": "One of the face's O has moved by 0.8 Å under the layer, and the values include that change of the face.", "rev-vdW-DF2": -1.11, "r²SCAN+rVV10": -1.16, "optB88-vdW": -1.56, "BEEF-vdW": -0.84}, {"member": "R = undecyl", "note": "One of the face's O has moved by 1.0 Å under the layer, and the values include that change of the face.", "rev-vdW-DF2": -1.2, "r²SCAN+rVV10": -1.25, "optB88-vdW": -1.67, "BEEF-vdW": -0.92}, {"member": "R = 12,12,12-trifluorododecyl", "rev-vdW-DF2": -1.42, "r²SCAN+rVV10": -1.49, "optB88-vdW": -1.96, "BEEF-vdW": -1.11}, {"member": "R = biphenyl-4-yl", "rev-vdW-DF2": -1.03, "r²SCAN+rVV10": -1.11, "optB88-vdW": -1.39, "BEEF-vdW": -0.69}, {"member": "R = dodecyl", "rev-vdW-DF2": -1.2, "r²SCAN+rVV10": -1.27, "optB88-vdW": -1.72, "BEEF-vdW": -0.82}], "agreement": {"margin": 0.1, "r²SCAN+rVV10 against rev-vdW-DF2": {"on_each_member's_sign": {"agree": 15, "disagree": 0}, "on_each_pair's_order": {"agree": 81, "disagree": 0, "too_close_to_tell": 24}, "mean_difference": -0.0867, "mean_absolute_difference_as_percent_of_the_mean_size": 9.1, "mean_absolute_difference_in_changes_between_members_as_percent_of_their_mean_size": 16.8}, "optB88-vdW against rev-vdW-DF2": {"on_each_member's_sign": {"agree": 15, "disagree": 0}, "on_each_pair's_order": {"agree": 81, "disagree": 1, "too_close_to_tell": 23}, "mean_difference": -0.383, "mean_absolute_difference_as_percent_of_the_mean_size": 40.2, "mean_absolute_difference_in_changes_between_members_as_percent_of_their_mean_size": 46.7}, "BEEF-vdW against rev-vdW-DF2": {"on_each_member's_sign": {"agree": 15, "disagree": 0}, "on_each_pair's_order": {"agree": 74, "disagree": 0, "too_close_to_tell": 31}, "mean_difference": 0.261, "mean_absolute_difference_as_percent_of_the_mean_size": 27.4, "mean_absolute_difference_in_changes_between_members_as_percent_of_their_mean_size": 26.4}}}, {"quantity": "the change of work function, in eV"}]}